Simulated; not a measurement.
{"property": "cleavage with guests", "host": "Cu", "host_structure": "fcc", "plane": "(1 0 0)", "guest": "Mg on Cu sites", "coverage": "3.92 per nm², which is 1 in 4 of the plane's own cells", "series": ["The cleavage of fcc Cu on (1 0 0), with guests on Cu sites, 1 in 4 cells", "The cleavage of fcc Cu on (1 0 0), with Mg on Cu sites"], "definition": "The guests lie in an ordered sheet at the cut. The work of separation is the energy to part the crystal at a cut, per unit area, and so is the sum of the two new faces' energies. The rigid one moves the two sides apart with no atom relaxed, and the traction is its slope with the opening. The relaxed work's change for each guest is the guest's energy on the new face less that in the crystal, which is the segregation energy in Rice and Wang's theory of embrittlement. A negative one weakens the crystal. The number of guests is fixed, as in a fast fracture, and every cell is neutral. The relaxed work takes them from their lowest form in the crystal to their lowest on a face, and the rigid one parts the crystal as it has relaxed around them. The rigid values are those of one cut. The cut one layer further along, or one that leaves the guests on the other half, can be weaker. Other defects of the same atoms in the crystal, such as an interstitial guest beside a vacancy, weren't searched, and may be lower. The z axis is the plane's normal, so a slab's upper face is (1 0 0).", "method": "r²SCAN in VASP 6.6.1 (a patched build), on 32 sites that are 14.3 Å thick, in a cell of 5.05 × 5.05 Å, with about 12.5 Å of vacuum once they're apart. The learned potential PET-MAD ranked the plane's cuts, of which r²SCAN's lowest was taken, and searched the clean faces for a reconstruction in this cell. It then relaxed the guest from the faces' outermost Cu sites, and from each sort of Cu site in the crystal, in 22 relaxations. r²SCAN relaxed the lowest forms, and every value and structure here is DFT's. In the crystal the plane's lattice and the cell's lean were held, and its height relaxed on the coarser mesh, so the traction at no opening isn't quite zero. The guest was given no moment of its own in its relaxations. Proposed forms in which a layer peels off, or a whole dense plane of a clean face slides onto other sites, were left out, since in a metastable crystal they begin another phase. The slab's middle, with 8 of its atoms, was held as in the crystal. The rest was relaxed on 36 k-points, and the energy is on 121 k-points, with Methfessel–Paxton smearing of 0.3 eV and, where its faces differ, a dipole correction. A relaxation had that only if the slab has a gap and its two vacuum levels differ by over 1 eV. The closed cell has the same points in the plane, and its cut was opened by lengthening its third vector, with fewer points along that as it opens, which can move the curve's tail by up to 3% of the work. All values are from plane waves to 600 eV and the PAW datasets Cu_GW and Mg. Stresses were corrected for the basis's Pulay stress. The clean cells were run without spin. PBEsol, RPBE and r²SCAN+rVV10 repeated the key energies, and the traction at r²SCAN's peak, as single points on its structures, strained to their own lattices, but for r²SCAN+rVV10, which is on r²SCAN's. The other functionals had the starting moments of r²SCAN's magnetic states, and tried no others. Bader's charges are from critic2. Neighbours are listed out to 3.08 Å, or to 1.22 times the nearest one's distance if that is more, and gaps are those on the k-mesh. There is no spin–orbit coupling, zero-point motion or temperature.", "known_errors": "On the cases calculated so far, the main method missed its check against published measurements, most of them taken from abstracts or at second hand: against solutes' measured enthalpies of segregation to elements' surfaces, the sign was right in 63 of 69. The size was off by 85% (0.33 eV) at the median of 30, and typically 1.7 times the measured one, and the order was right in 87% of the pairs whose measurements differ by over 30%. In a few tests, a finer k-mesh, a thicker slab or single points in a second code, our DFT code, moved a guest's change in the relaxed work by about 0.01 eV, or under 1% of its cell's work. A harder search of 9 random cases moved none by over 0.01 eV. Those forms are included, but a face, or a guest on a site, may have a lower one too. The changes in the rigid work and the traction depend far more on the guest's form, and on how it lies to the cut: with N in AlN, two equally low forms give the first as 0.0 and −1.0 eV. ", "change_in_the_relaxed_work_eV_per_guest": {"r2SCAN": -0.71, "PBEsol": -0.76, "RPBE": -0.43, "r2SCAN+rVV10": -0.82}, "agreement_on_that_change": "The methods agree on the sign. They span 0.39 eV, or 57% of their mean size.", "change_in_the_relaxed_work_percent": {"r2SCAN": -12.8, "PBEsol": -13.2, "RPBE": -10.3, "r2SCAN+rVV10": -12.6}, "change_in_the_rigid_work_eV_per_guest": {"r2SCAN": -0.42, "PBEsol": -0.46, "RPBE": -0.25, "r2SCAN+rVV10": -0.51}, "change_in_the_peak_traction_percent": {"r2SCAN": -9.7, "PBEsol": -11.2, "RPBE": -9.3, "r2SCAN+rVV10": -10.0}, "agreement_on_the_traction's_change": "The methods agree on the sign. They span 1.9 percentage points, or 19% of their mean size.", "relaxed_work_of_separation_J_per_m2": {"with_guests": {"r2SCAN": 3.03, "PBEsol": 3.16, "RPBE": 2.23, "r2SCAN+rVV10": 3.56}, "clean": {"r2SCAN": 3.48, "PBEsol": 3.64, "RPBE": 2.49, "r2SCAN+rVV10": 4.07}}, "peak_traction_GPa": {"with_guests": {"r2SCAN": 21.2, "PBEsol": 22.2, "RPBE": 16.5, "r2SCAN+rVV10": 22.7}, "clean": {"r2SCAN": 23.5, "PBEsol": 24.9, "RPBE": 18.2, "r2SCAN+rVV10": 25.2}}, "cut": {"bonds_broken_in_the_cell": "16 Cu–Cu of 2.53 Å", "outermost_atoms": "4 Cu on both faces", "gap_between_its_atomic_planes_ang": 1.79}, "perfect_crystal_r2SCAN": {"space_group": "Fm-3m (225)", "conventional_cell_to_which_the_indices_refer": {"a_ang": 3.573}, "atoms": [{"element": "Cu", "neighbours_ang": "12 Cu at 2.527", "bader_charge_e": 0.0}]}, "guest_in_the_crystal_r2SCAN": {"distance_from_the_cut's_middle_ang": 0.94, "neighbours_ang": "4 Cu at 2.527, 8 Cu at 2.606", "bader_charge_e": 1.53, "expansion_along_the_normal_ang": 0.19, "starts_on_the_coarser_mesh": [{"start": "one of the search's", "ended": "as the one given"}], "structure": {"cell_ang": [[5.053, 0.0, 0.0], [0.0, 5.053, 0.0], [0.0, 0.0, 14.48]], "atoms_ang": ["Cu 1.282 1.282 0.966", "Cu 2.527 2.527 2.786", "Cu 3.793 3.793 4.546", "Cu 5.053 5.053 6.335", "Cu 6.313 6.313 8.124", "Cu 7.580 7.580 9.884", "Cu 8.824 8.824 11.704", "Cu 1.282 3.771 0.966", "Cu 2.527 5.053 2.754", "Cu 3.793 6.313 4.546", "Cu 5.053 7.580 6.335", "Cu 6.313 8.847 8.124", "Cu 7.580 10.107 9.916", "Cu 8.824 11.389 11.704", "Cu 10.107 12.634 13.575", "Cu 3.771 1.282 0.966", "Cu 5.053 2.527 2.754", "Cu 6.313 3.793 4.546", "Cu 7.580 5.053 6.335", "Cu 8.847 6.313 8.124", "Cu 10.107 7.580 9.916", "Cu 11.389 8.824 11.704", "Cu 12.634 10.107 13.575", "Cu 3.771 3.771 0.966", "Cu 5.053 5.053 2.733", "Cu 6.313 6.313 4.546", "Cu 7.580 7.580 6.335", "Cu 8.847 8.847 8.124", "Cu 10.107 10.107 9.937", "Cu 11.389 11.389 11.704", "Cu 12.634 12.634 13.575", "Mg 10.107 10.107 13.575"]}}, "guest_on_a_face_r2SCAN": {"face": "upper", "height_over_the_host's_outermost_atom_ang": 0.43, "neighbours_ang": "4 Cu at 2.577, 4 Cu at 2.831", "bader_charge_e": 1.4, "work_function_eV": {"upper_face": 4.0, "lower_face": 4.54}, "starts_on_the_coarser_mesh": [{"start": "one of the search's", "ended": "as the one given"}], "structure": {"cell_ang": [[5.053, 0.0, 0.0], [0.0, 5.053, 0.0], [0.0, 0.0, 25.0]], "atoms_ang": ["Cu 1.264 1.264 6.287", "Cu 2.527 2.527 8.020", "Cu 3.790 3.791 9.818", "Cu 5.054 5.054 11.610", "Cu 6.317 6.317 13.397", "Cu 7.580 7.581 15.182", "Cu 8.848 8.848 16.977", "Cu 1.264 3.790 6.287", "Cu 2.527 5.054 8.018", "Cu 3.790 6.317 9.818", "Cu 5.054 7.581 11.610", "Cu 6.317 8.844 13.397", "Cu 7.580 10.107 15.187", "Cu 8.848 11.367 16.977", "Cu 10.107 12.634 18.671", "Cu 3.790 1.264 6.287", "Cu 5.054 2.527 8.018", "Cu 6.317 3.791 9.818", "Cu 7.580 5.054 11.610", "Cu 8.844 6.317 13.397", "Cu 10.107 7.581 15.187", "Cu 11.366 8.848 16.977", "Cu 12.634 10.107 18.671", "Cu 3.790 3.790 6.287", "Cu 5.054 5.054 8.019", "Cu 6.317 6.317 9.818", "Cu 7.580 7.581 11.610", "Cu 8.844 8.844 13.397", "Cu 10.107 10.107 15.194", "Cu 11.366 11.367 16.977", "Cu 12.634 12.634 18.748", "Mg 10.107 10.107 19.178"]}}, "clean_slab_r2SCAN": {"work_function_eV": 4.56, "largest_move_from_the_crystal's_sites_ang": 0.03}, "rigid_opening_with_guests_r2SCAN": {"columns": ["opening_ang", "energy_J_per_m2", "traction_GPa"], "rows": ["0 | 0.0 | 0.41", "0.25 | 0.226 | 15.8", "0.45 | 0.596 | 20.5", "0.59 | 0.89 | 21.2", "0.65 | 1.017 | 21.2", "0.9 | 1.523 | 18.9", "1.4 | 2.294 | 11.9", "2.2 | 2.911 | 4.61", "apart | 3.248 | –"]}, "rigid_opening_clean_r2SCAN": {"columns": ["opening_ang", "energy_J_per_m2", "traction_GPa"], "rows": ["0 | 0.0 | 0.1", "0.25 | 0.249 | 17.7", "0.45 | 0.664 | 22.7", "0.58 | 0.967 | 23.5", "0.65 | 1.13 | 23.3", "0.9 | 1.684 | 20.7", "1.4 | 2.515 | 12.8", "2.2 | 3.167 | 4.8", "apart | 3.513 | –"]}, "run_times": ["r²SCAN relaxation of the crystal, in VASP (1 atoms): 227 s on 16 vCPUs (AMD EPYC).", "a search of cuts and their faces on the learned potential PET-MAD (8 atoms): 60 s on 16 vCPUs (AMD EPYC).", "r²SCAN relaxation of a slab, in VASP (8 atoms): 139 s on 16 vCPUs (AMD EPYC).", "r²SCAN relaxation of a slab, from a shake, in VASP (8 atoms): 301 s on 16 vCPUs (AMD EPYC).", "a search of faces in a wider cell on the learned potential PET-MAD (32 atoms): 388 s on 16 vCPUs (AMD EPYC).", "r²SCAN relaxation of a slab, in VASP, 2 runs (32 atoms): 632 to 767 s each on 32 vCPUs (AMD EPYC).", "r²SCAN relaxation of a slab, from a shake, in VASP (32 atoms): 2,096 s on 32 vCPUs (AMD EPYC).", "a search of a guest's sites on the learned potential PET-MAD (32 atoms): 76 s on 16 vCPUs (AMD EPYC).", "r²SCAN single point of the closed cell, in VASP, 3 runs (32 atoms): 622 to 689 s each on 32 vCPUs (AMD EPYC, Intel Xeon).", "r²SCAN single point of a slab, in VASP, 4 runs (32 atoms): 613 to 952 s each on 32 vCPUs (AMD EPYC, Intel Xeon).", "r²SCAN single point of a partly opened cut, in VASP, 14 runs (32 atoms): 439 to 800 s each on 32 vCPUs (AMD EPYC, Intel Xeon).", "PBEsol relaxation of the crystal, in VASP (1 atoms): 38 s on 16 vCPUs (AMD EPYC).", "PBEsol single point of the closed cell, in VASP, 2 runs (32 atoms): 434 to 482 s each on 32 vCPUs (AMD EPYC).", "PBEsol single point of a slab, in VASP, 4 runs (32 atoms): 449 to 573 s each on 32 vCPUs (AMD EPYC, Intel Xeon).", "PBEsol single point of a partly opened cut, in VASP, 2 runs (32 atoms): 343 to 432 s each on 32 vCPUs (AMD EPYC).", "RPBE relaxation of the crystal, in VASP (1 atoms): 43 s on 16 vCPUs (AMD EPYC).", "RPBE single point of the closed cell, in VASP, 2 runs (32 atoms): 410 to 499 s each on 32 vCPUs (AMD EPYC).", "RPBE single point of a slab, in VASP, 4 runs (32 atoms): 596 to 887 s each on 32 vCPUs (AMD EPYC).", "RPBE single point of a partly opened cut, in VASP, 2 runs (32 atoms): 307 to 535 s each on 32 vCPUs (AMD EPYC, Intel Xeon).", "r²SCAN+rVV10 single point of the closed cell, in VASP, 2 runs (32 atoms): 433 to 829 s each on 32 vCPUs (AMD EPYC, Intel Xeon).", "r²SCAN+rVV10 single point of a slab, in VASP, 4 runs (32 atoms): 813 to 994 s each on 32 vCPUs (AMD EPYC, Intel Xeon).", "r²SCAN+rVV10 single point of a partly opened cut, in VASP, 2 runs (32 atoms): 514 to 972 s each on 32 vCPUs (AMD EPYC, Intel Xeon).", "r²SCAN relaxation of the crystal with its guest, in VASP (32 atoms): 608 s on 32 vCPUs (Intel Xeon)."]}